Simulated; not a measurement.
{"series": "Single impacts of Ar at 25 eV on bare α-Al₂O₃(0001), along the normal", "what_changes": "the aim", "about": "These values are gathered from the members' own records, and the series may have further members that aren't given here. A pair of members is compared in the methods that have both. The methods disagree on it if two put it in opposite orders, each by more than any stated margin, and it's otherwise too close to tell if one is within that margin. Signs are counted likewise. A percentage is null where the mean size is within the margin. Agreement between methods doesn't show that they're right.", "quantities": [{"quantity": "the share of its energy that the projectile takes away, in %", "methods_and_checks": ["Each value is from one trajectory of a neutral atom into a slab at rest, by Born–Oppenheimer dynamics in VASP in the functional that is named. It hasn't been checked against measurements. The periodic cells are small, which can change what leaves and the damage. Such cells were tested against much larger ones with Ar, on a learned potential. Where either cell lost an atom off its top, both lost as many in about 70%. The counts of broken bonds differed by 28% of their mean. Bonds are judged by distance."], "members": [{"member": "a point 0.1 Å from the highest Al atom", "note": "In r²SCAN: The Ar is reflected, and keeps 1.78 eV (7.1% of its energy). Nothing else leaves within 232 fs. No bond is left broken or new.", "r²SCAN": 7.1}, {"member": "point 1 of an evenly scattered sequence", "note": "In r²SCAN: The Ar is reflected, and keeps 2.77 eV (11.1% of its energy). Nothing else leaves within 216 fs. No bond is left broken or new. Its own record lists a doubt.", "r²SCAN": 11.1}]}, {"quantity": "the projectile's greatest depth beneath the host's highest atom, in Å", "methods_and_checks": ["Each value is from one trajectory of a neutral atom into a slab at rest, by Born–Oppenheimer dynamics in VASP in the functional that is named. It hasn't been checked against measurements."], "members": [{"member": "a point 0.1 Å from the highest Al atom", "r²SCAN": -1.13}, {"member": "point 1 of an evenly scattered sequence", "note": "Its own record lists a doubt.", "r²SCAN": -0.52}]}, {"quantity": "the greatest kinetic energy of any of the slab's atoms, in eV", "methods_and_checks": ["Each value is from one trajectory of a neutral atom into a slab at rest, by Born–Oppenheimer dynamics in VASP in the functional that is named. It hasn't been checked against measurements."], "members": [{"member": "a point 0.1 Å from the highest Al atom", "r²SCAN": 17.88}, {"member": "point 1 of an evenly scattered sequence", "note": "Its own record lists a doubt.", "r²SCAN": 4.8}]}, {"quantity": "the potential energy at the step with the greatest force on the projectile, in eV", "methods_and_checks": ["Single points in VASP on structures from one r²SCAN trajectory for each member, counted from the slab at rest and the projectile far away. All the methods share those structures, and what an impact leaves is partly chance, so their agreement doesn't make a jump between members a trend. No such energy has been checked against a measurement."], "members": [{"member": "a point 0.1 Å from the highest Al atom", "r²SCAN": 12.54, "r²SCAN+rVV10": 12.38, "PBEsol": 12.18, "RPBE": 13.27}, {"member": "point 1 of an evenly scattered sequence", "note": "Its own record lists a doubt.", "r²SCAN": 11.01, "r²SCAN+rVV10": 10.83, "PBEsol": 10.52, "RPBE": 11.73}], "agreement": {"margin": 0.2, "all methods": {"on_each_member's_sign": {"agree": 2, "disagree": 0}, "on_each_pair's_order": {"agree": 1, "disagree": 0}}, "r²SCAN+rVV10 against r²SCAN": {"on_each_member's_sign": {"agree": 2, "disagree": 0}, "on_each_pair's_order": {"agree": 1, "disagree": 0}, "mean_difference": -0.17, "mean_absolute_difference_as_percent_of_the_mean_size": 1.4, "mean_absolute_difference_in_changes_between_members_as_percent_of_their_mean_size": 1.3}, "PBEsol against r²SCAN": {"on_each_member's_sign": {"agree": 2, "disagree": 0}, "on_each_pair's_order": {"agree": 1, "disagree": 0}, "mean_difference": -0.425, "mean_absolute_difference_as_percent_of_the_mean_size": 3.6, "mean_absolute_difference_in_changes_between_members_as_percent_of_their_mean_size": 8.5}, "RPBE against r²SCAN": {"on_each_member's_sign": {"agree": 2, "disagree": 0}, "on_each_pair's_order": {"agree": 1, "disagree": 0}, "mean_difference": 0.725, "mean_absolute_difference_as_percent_of_the_mean_size": 6.2, "mean_absolute_difference_in_changes_between_members_as_percent_of_their_mean_size": 0.7}}}]}